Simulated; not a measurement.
{"formula": "Y2MgZrO6", "space_group": "P2_1/c", "property": "Bader charges", "method": {"name": "r²SCAN, with Bader's analysis of the density", "program": "our DFT code", "known_error": "In our tests on over 100 crystals, our DFT code's and VASP's mean charges of an element differed by 0.01 e in the median, and by about 0.3 e at most, in perchlorates, where our DFT code's match a calculation with all the electrons."}, "notes": ["A Bader charge is not an oxidation state: in a salt it's usually smaller, and in an alloy it also counts how the atoms share the space.", "Our own script averages the atoms' charges, and gives any maximum of the density on a bond between two like atoms of a non-metal or metalloid to those atoms.", "The remaining notes are on the crystal's structure and ground state.", "The gap in r²SCAN is typically 20 to 30% too narrow, by our tests."], "values": {"mean_charges_e": {"Y": 2.22, "Mg": 1.76, "Zr": 2.6, "O": -1.47}, "mean_basin_volumes_Å3": {"Y": 12.5, "Mg": 4.6, "Zr": 9.7, "O": 13.8}}, "structure": {"cell": {"a": 5.408, "b": 5.687, "c": 9.517, "beta": 123.51}, "sites": [["Y", "4e", 0.2239, 0.0629, 0.7464], ["Mg", "2a", 0, 0, 0], ["Zr", "2d", 0.5, 0, 0.5], ["O", "4e", 0.1273, 0.1948, 0.4361], ["O", "4e", 0.2343, 0.6977, 0.4281], ["O", "4e", 0.3825, 0.0566, 0.252]], "relaxed_in": "r²SCAN", "starting_structure": "a guess, made by putting other elements into a known structure and scaling its cell"}, "ground_state": {"method": "r²SCAN", "program": "our DFT code", "energy_above_hull_meV_per_atom": 51, "magnetic_order": "none"}, "run_times": {"this_property": ["Our DFT code, r²SCAN single point with Bader charges (20 atoms, 160 k-points): 12 s on 16 vCPUs (AMD EPYC)."]}}